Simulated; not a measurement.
{"series": "Local modes of Mg_Al–N_O(+3) across hosts", "what_changes": "the host", "about": "These values are gathered from the members' own records, and the series may have further members that aren't given here. A pair of members is compared in the methods that have both. The methods disagree on it if two put it in opposite orders, each by more than any stated margin, and it's otherwise too close to tell if one is within that margin. Signs are counted likewise. A percentage is null where the mean size is within the margin. Agreement between methods doesn't show that they're right.", "quantities": [{"quantity": "the harmonic wavenumber of the highest local vibrational mode of the defect's light atoms and their neighbours, in cm⁻¹", "methods_and_checks": ["Plane-wave PAW DFT in VASP, by finite displacements, in cells of 64 to 224 sites. Each method relaxes the defect itself, on one fixed lattice. A mode counts as local only outside the host's phonon bands, so a defect with none may still vibrate faster than one whose mode lies in a gap between them. Another method's value is for the mode that is highest in r²SCAN, though it may not be that method's own highest. It's r²SCAN's value times their ratio, which may be from a smaller cell or fewer k-points. A small v is a vacancy. For modes of heavier atoms, r²SCAN passed a check against 45 measured lines in semiconductors, with none in an oxide. It found no mode for one. Its harmonic values of the rest were 2.0% off on average and 9% at worst, and its changes between defects in one host were 8% off, with the right sign in 269 of the 270 that were over 3%. HSE06 was about 2% off, and PBEsol and RPBE 3 to 4% too low."], "members": [{"member": "rhombohedral LaAlO₃", "note": "In r²SCAN it lies 45% above the host's phonon bands. The light atom with the largest share is N (56%), which is nearest to O at 1.34 Å and O at 1.37 Å.", "r²SCAN": 1115.0, "HSE06": 1204.0, "PBEsol": 1078.0, "RPBE": 1054.0}, {"member": "α-Al₂O₃", "note": "In r²SCAN it lies 28% above the host's phonon bands. The light atom with the largest share is N (63%), which is nearest to O at 1.36 Å and O at 1.37 Å.", "r²SCAN": 1122.0, "HSE06": 1201.0, "PBEsol": 1104.0, "RPBE": 1082.0}], "agreement": {"margin": 10.0, "all methods": {"on_each_member's_sign": {"agree": 2, "disagree": 0}, "on_each_pair's_order": {"agree": 0, "disagree": 0, "too_close_to_tell": 1}}, "HSE06 against r²SCAN": {"on_each_member's_sign": {"agree": 2, "disagree": 0}, "on_each_pair's_order": {"agree": 0, "disagree": 0, "too_close_to_tell": 1}, "mean_difference": 84.0, "mean_absolute_difference_as_percent_of_the_mean_size": 7.5, "mean_absolute_difference_in_changes_between_members_as_percent_of_their_mean_size": null}, "PBEsol against r²SCAN": {"on_each_member's_sign": {"agree": 2, "disagree": 0}, "on_each_pair's_order": {"agree": 0, "disagree": 0, "too_close_to_tell": 1}, "mean_difference": -27.5, "mean_absolute_difference_as_percent_of_the_mean_size": 2.5, "mean_absolute_difference_in_changes_between_members_as_percent_of_their_mean_size": null}, "RPBE against r²SCAN": {"on_each_member's_sign": {"agree": 2, "disagree": 0}, "on_each_pair's_order": {"agree": 0, "disagree": 0, "too_close_to_tell": 1}, "mean_difference": -50.5, "mean_absolute_difference_as_percent_of_the_mean_size": 4.5, "mean_absolute_difference_in_changes_between_members_as_percent_of_their_mean_size": null}}}]}